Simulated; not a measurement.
{"material": "Pnma GeS(100) on P4₂/mnm TiO₂(101)", "family": "junctions of semiconductors and insulators", "design": {"substrate": "TiO2", "film": "GeS", "fit": 1}, "method": "One abrupt interface between two stoichiometric slabs in vacuum, at 0 K, with the film strained to the substrate. Indices are on the axes of each space group's standard setting. Each crystal was relaxed beforehand in r²SCAN+rVV10 in VASP. The learned potential PET-MAD ranked its faces and endings, and with D3 chose the arrangement, and but for magnetic metals and some other magnets set the film's thinning and inner displacements and each slab's far face, which DFT holds as they are. r²SCAN+rVV10 in our DFT code (PAW, 480 eV, dipole correction) relaxed up to 6 Å on each side of the interface, and the same atoms of each slab alone, for up to three pairs of endings. The values are those of the pair with the highest work of separation less the cost of its two cuts, which is the potential's less what the bare slabs gain in DFT. Band edges are those of the unstrained bulk crystals in HSE06, plus any spin–orbit shift from r²SCAN in VASP, lined up by the atoms' potentials in each slab's middle, and followed to the interface along any field there.", "check_against_measurements": {"summary": "The valence offsets were compared with published measurements on 103 pairs, whatever face was measured, and the conduction offsets on 40, many of them derived from measured gaps. They were 0.91 and 0.93 eV off (root mean square). Half of the valence offsets were within 0.38 eV, but 19 missed by over 1 eV, and the worst by 3.9 eV. Sorted afterwards, those with a face that is said to be made neutral by a partly filled plane, or with a warning of a field, did no better than predicting no change, and those with a gap of over 6 eV were about 1.2 eV off. The work and the dipole are unchecked. About a fifth of the library was added after this comparison: most of its magnets, ordered alloys and semimetals, every crystal of over 24 atoms, and those with Pr, Nd or a noble gas.", "properties": {"valence offset": {"bar": "missed, with a mean error in a change of 0.92 eV, against a bar of 0.35 and 1.76 for predicting no change", "least_change_taken_as_resolved": "0.95 eV"}, "conduction offset": {"bar": "missed, with a mean error in a change of 0.70 eV, against a bar of 0.35 and 1.42 for predicting no change", "least_change_taken_as_resolved": "0.95 eV"}}}, "warnings": ["Nothing tests how far the two crystals would react in time, or whether this interface could be grown. Other faces, endings or oxygen contents can give very different values."], "substrate": {"formula": "TiO2", "space_group": "P4_2/mnm", "lattice_lengths_A": [4.587, 4.587, 2.957], "face": "(101)", "cells_in_the_ending": 1, "outer_planes_before_relaxing": "O₂, Ti₂ at 0.8 Å, O₂ at 1.5 Å, O₂ at 2.5 Å", "on_the_relaxed_bare_face": "each element's outermost atom lies at a depth of 0.0 Å for O and 0.8 Å for Ti", "hse06_gap_eV": 3.37, "r2scan_rvv10_gap_without_spin_orbit_coupling_eV": 2.21, "spin_orbit_coupling_included": false, "bare_ionisation_energy_eV": 7.54, "bare_electron_affinity_eV": 4.16}, "film": {"formula": "GeS", "space_group": "Pnma", "lattice_lengths_A": [10.519, 3.602, 4.409], "face": "(100)", "cells_in_the_ending": 1, "outer_planes_before_relaxing": "GeS, GeS at 2.5 Å", "on_the_relaxed_bare_face": "each element's outermost atom lies at a depth of 0.0 Å for Ge and 0.3 Å for S", "note": "The lattice lengths are the unstrained crystal's, and the bare levels the strained film's.", "hse06_gap_eV": 1.69, "r2scan_rvv10_gap_without_spin_orbit_coupling_eV": 1.3, "spin_orbit_coupling_included": true, "bare_ionisation_energy_eV": 5.23, "bare_electron_affinity_eV": 3.54}, "fit": "3 cells of GeS(100) on 2 of TiO₂(101), with [001] along [010], in 50.1 Å² and 156 atoms; the film is strained by +4.0% and +1.0% in the plane and −1.2% along its normal", "values": {"valence_offset_eV": 2.42, "conduction_offset_eV": 0.74, "work_of_separation_J_per_m2": 0.37, "shortest_distance_across_A": 2.78, "interface_dipole_eV": 0.12, "alignment": "staggered (type II), with the lower conduction edge in TiO₂ and the higher valence edge in GeS"}, "standard_errors": {}, "definitions": {"valence_offset_eV": "The film's valence edge less the substrate's.", "conduction_offset_eV": "The film's conduction edge less the substrate's.", "work_of_separation_J_per_m2": "The energy to part the interface into two relaxed slabs, with the film still strained.", "shortest_distance_across_A": "The shortest distance between an atom of the substrate and one of the film.", "interface_dipole_eV": "How far joining raises the film's levels against the substrate's, from where a common vacuum level puts them."}, "search": ["the learned potential PET-MAD, with D3's dispersion, relaxed 32 placings, and has a work of separation of 0.42 J/m² for this one", "TiO₂ ends, before relaxing and in one cell of its face, in O₂, Ti₂ at 0.8 Å, O₂ at 1.5 Å, O₂ at 2.5 Å", "GeS ends, before relaxing and in one cell of its face, in GeS, GeS at 2.5 Å"], "other_endings": [], "bonding": "shortest distance across 2.78 Å (Ge–O, the film's atom first); contacts within 1.17 times their covalent radii and 0.7 Å of both atoms' shortest: none", "structure": {"cell_A": [[4.587, 0.0, 0.0], [0.0, 10.916, 0.0], [0.0, 0.0, 60.48]], "symbols": "O O Ti Ti O O O O Ti Ti O O O O Ti Ti O O O O Ti Ti O O O O Ti Ti O O O O Ti Ti O O O O Ti Ti O O O O Ti Ti O O O O Ti Ti O O O O Ti Ti O O O O Ti Ti O O O O Ti Ti O O O O Ti Ti O O O O Ti Ti O O O O Ti Ti O O O O Ti Ti O O Ge S S Ge Ge S S Ge Ge S S Ge Ge S S Ge Ge S S Ge Ge S S Ge Ge S S Ge Ge S S Ge Ge S S Ge Ge S S Ge Ge S S Ge Ge S S Ge Ge S S Ge Ge S S Ge Ge S S Ge", "substrate_atoms": 96, "positions_from_the_learned_potential_A": [[1.33, 4.52, 7.77], [0.96, 1.8, 7.77], [0.23, 0.34, 8.57], [2.07, 3.07, 8.57], [3.2, 1.43, 9.21], [3.68, 4.16, 9.21], [1.37, 2.94, 10.25], [0.92, 0.21, 10.25], [4.48, 4.09, 10.92], [2.4, 1.36, 10.93], [3.21, 5.3, 11.71], [3.67, 2.57, 11.71], [1.4, 1.35, 12.68], [0.89, 4.08, 12.68], [0.0, 2.55, 13.45], [2.29, 5.28, 13.45], [3.19, 3.73, 14.21], [3.69, 1.0, 14.21], [1.4, 5.24, 15.18], [0.9, 2.51, 15.18], [0.0, 0.95, 15.94], [2.29, 3.68, 15.94], [3.19, 2.12, 16.69], [3.69, 4.85, 16.69], [1.4, 3.63, 17.67], [0.9, 0.91, 17.67], [0.0, 4.81, 18.42], [2.29, 2.08, 18.42], [3.19, 0.52, 19.18], [3.69, 3.25, 19.18], [1.4, 2.03, 20.15], [0.9, 4.76, 20.15], [0.0, 3.2, 20.91], [2.29, 0.48, 20.91], [3.18, 4.4, 21.7], [3.7, 1.67, 21.7], [1.38, 0.45, 22.66], [0.91, 3.18, 22.66], [0.11, 1.66, 23.42], [2.19, 4.4, 23.42], [3.22, 2.8, 24.12], [3.67, 0.07, 24.13], [1.4, 4.31, 25.17], [0.92, 1.59, 25.16], [4.39, 10.83, 25.78], [2.51, 2.65, 25.77], [3.29, 1.23, 26.63], [3.62, 3.95, 26.61], [1.33, 9.98, 7.77], [0.96, 7.25, 7.77], [0.23, 5.8, 8.57], [2.07, 8.53, 8.57], [3.2, 6.89, 9.21], [3.68, 9.62, 9.21], [1.37, 8.4, 10.25], [0.92, 5.67, 10.25], [4.48, 9.55, 10.92], [2.4, 6.82, 10.93], [3.21, 10.76, 11.71], [3.67, 8.03, 11.71], [1.4, 6.81, 12.68], [0.89, 9.53, 12.68], [0.0, 8.01, 13.45], [2.29, 10.74, 13.45], [3.19, 9.19, 14.21], [3.69, 6.46, 14.21], [1.4, 10.69, 15.18], [0.9, 7.97, 15.18], [0.0, 6.41, 15.94], [2.29, 9.14, 15.94], [3.19, 7.58, 16.69], [3.69, 10.31, 16.69], [1.4, 9.09, 17.67], [0.9, 6.36, 17.67], [0.0, 10.27, 18.42], [2.29, 7.54, 18.42], [3.19, 5.98, 19.18], [3.69, 8.71, 19.18], [1.4, 7.49, 20.15], [0.9, 10.22, 20.15], [0.0, 8.66, 20.91], [2.29, 5.93, 20.91], [3.18, 9.86, 21.7], [3.7, 7.13, 21.7], [1.39, 5.92, 22.66], [0.9, 8.65, 22.66], [0.08, 7.13, 23.43], [2.2, 9.85, 23.43], [3.19, 8.25, 24.12], [3.68, 5.52, 24.12], [1.38, 9.78, 25.16], [0.88, 7.05, 25.17], [4.39, 5.38, 25.78], [2.48, 8.1, 25.79], [3.23, 6.65, 26.58], [3.62, 9.4, 26.57], [0.16, 2.7, 52.71], [1.75, 0.88, 52.39], [4.06, 2.7, 50.4], [2.47, 0.88, 50.09], [1.31, 2.7, 47.44], [4.3, 0.88, 47.13], [2.01, 2.72, 45.11], [3.61, 0.89, 44.8], [0.25, 2.74, 42.25], [1.85, 0.92, 41.94], [4.14, 2.73, 39.92], [2.55, 0.92, 39.61], [1.31, 2.7, 37.05], [4.3, 0.88, 36.74], [2.01, 2.72, 34.72], [3.61, 0.89, 34.4], [0.21, 2.73, 31.77], [1.8, 0.9, 31.52], [4.1, 2.7, 29.46], [2.49, 0.89, 29.13], [0.16, 6.34, 52.71], [1.75, 4.52, 52.39], [4.06, 6.34, 50.4], [2.47, 4.52, 50.09], [1.31, 6.33, 47.44], [4.3, 4.52, 47.13], [2.01, 6.35, 45.11], [3.61, 4.53, 44.8], [0.25, 6.38, 42.25], [1.85, 4.56, 41.94], [4.14, 6.37, 39.92], [2.55, 4.56, 39.61], [1.31, 6.33, 37.05], [4.3, 4.52, 36.74], [2.01, 6.35, 34.72], [3.61, 4.53, 34.4], [0.23, 6.34, 31.74], [1.81, 4.54, 31.45], [4.13, 6.36, 29.43], [2.53, 4.52, 29.07], [0.16, 9.98, 52.71], [1.75, 8.16, 52.39], [4.06, 9.98, 50.4], [2.47, 8.16, 50.09], [1.31, 9.97, 47.44], [4.3, 8.16, 47.13], [2.01, 9.99, 45.11], [3.61, 8.17, 44.8], [0.25, 10.02, 42.25], [1.85, 8.2, 41.94], [4.14, 10.01, 39.92], [2.55, 8.19, 39.61], [1.31, 9.97, 37.05], [4.3, 8.16, 36.74], [2.01, 9.99, 34.72], [3.61, 8.17, 34.4], [0.23, 10.01, 31.79], [1.82, 8.17, 31.44], [4.12, 10.01, 29.48], [2.56, 8.19, 29.14]], "relaxed_positions_A": [[1.33, 4.52, 7.77], [0.96, 1.8, 7.77], [0.23, 0.34, 8.57], [2.07, 3.07, 8.57], [3.2, 1.43, 9.21], [3.68, 4.16, 9.21], [1.37, 2.94, 10.25], [0.92, 0.21, 10.25], [4.48, 4.09, 10.92], [2.4, 1.36, 10.93], [3.21, 5.3, 11.71], [3.67, 2.57, 11.71], [1.4, 1.35, 12.68], [0.89, 4.08, 12.68], [0.0, 2.55, 13.45], [2.29, 5.28, 13.45], [3.19, 3.73, 14.21], [3.69, 1.0, 14.21], [1.4, 5.24, 15.18], [0.9, 2.51, 15.18], [0.0, 0.95, 15.94], [2.29, 3.68, 15.94], [3.19, 2.12, 16.69], [3.69, 4.85, 16.69], [1.4, 3.63, 17.67], [0.9, 0.91, 17.67], [0.0, 4.81, 18.42], [2.29, 2.08, 18.42], [3.19, 0.52, 19.18], [3.69, 3.25, 19.18], [1.4, 2.03, 20.15], [0.9, 4.76, 20.15], [0.0, 3.2, 20.91], [2.29, 0.48, 20.91], [3.18, 4.39, 21.67], [3.7, 1.66, 21.68], [1.4, 0.44, 22.64], [0.91, 3.18, 22.64], [0.1, 1.65, 23.42], [2.21, 4.39, 23.42], [3.22, 2.78, 24.11], [3.69, 0.05, 24.12], [1.41, 4.33, 25.14], [0.93, 1.6, 25.13], [4.41, 10.82, 25.79], [2.51, 2.64, 25.77], [3.31, 1.23, 26.58], [3.63, 3.95, 26.57], [1.33, 9.98, 7.77], [0.96, 7.25, 7.77], [0.23, 5.8, 8.57], [2.07, 8.53, 8.57], [3.2, 6.89, 9.21], [3.68, 9.62, 9.21], [1.37, 8.4, 10.25], [0.92, 5.67, 10.25], [4.48, 9.55, 10.92], [2.4, 6.82, 10.93], [3.21, 10.76, 11.71], [3.67, 8.03, 11.71], [1.4, 6.81, 12.68], [0.89, 9.53, 12.68], [0.0, 8.01, 13.45], [2.29, 10.74, 13.45], [3.19, 9.19, 14.21], [3.69, 6.46, 14.21], [1.4, 10.69, 15.18], [0.9, 7.97, 15.18], [0.0, 6.41, 15.94], [2.29, 9.14, 15.94], [3.19, 7.58, 16.69], [3.69, 10.31, 16.69], [1.4, 9.09, 17.67], [0.9, 6.36, 17.67], [0.0, 10.27, 18.42], [2.29, 7.54, 18.42], [3.19, 5.98, 19.18], [3.69, 8.71, 19.18], [1.4, 7.49, 20.15], [0.9, 10.22, 20.15], [0.0, 8.66, 20.91], [2.29, 5.93, 20.91], [3.19, 9.85, 21.67], [3.7, 7.12, 21.68], [1.4, 5.91, 22.65], [0.9, 8.64, 22.64], [0.08, 7.12, 23.43], [2.22, 9.83, 23.43], [3.19, 8.23, 24.11], [3.7, 5.5, 24.11], [1.4, 9.8, 25.14], [0.89, 7.06, 25.14], [4.42, 5.36, 25.79], [2.47, 8.09, 25.82], [3.25, 6.65, 26.54], [3.63, 9.39, 26.54], [0.07, 2.7, 52.71], [1.66, 0.89, 52.38], [3.97, 2.71, 50.4], [2.38, 0.89, 50.08], [1.22, 2.7, 47.44], [4.21, 0.88, 47.13], [1.92, 2.72, 45.11], [3.52, 0.9, 44.79], [0.16, 2.74, 42.24], [1.75, 0.92, 41.93], [4.05, 2.74, 39.91], [2.46, 0.92, 39.61], [1.22, 2.7, 37.04], [4.21, 0.88, 36.73], [1.92, 2.72, 34.71], [3.52, 0.9, 34.4], [0.16, 2.72, 31.83], [1.75, 0.9, 31.54], [4.04, 2.7, 29.51], [2.43, 0.9, 29.2], [0.07, 6.34, 52.71], [1.66, 4.53, 52.38], [3.97, 6.34, 50.4], [2.38, 4.53, 50.08], [1.22, 6.34, 47.44], [4.21, 4.52, 47.13], [1.92, 6.36, 45.11], [3.52, 4.53, 44.79], [0.16, 6.38, 42.24], [1.75, 4.56, 41.93], [4.05, 6.38, 39.91], [2.46, 4.56, 39.61], [1.22, 6.34, 37.04], [4.21, 4.52, 36.73], [1.92, 6.36, 34.71], [3.52, 4.53, 34.4], [0.18, 6.35, 31.78], [1.76, 4.54, 31.49], [4.06, 6.34, 29.45], [2.46, 4.52, 29.16], [0.07, 9.98, 52.71], [1.66, 8.16, 52.38], [3.97, 9.98, 50.4], [2.38, 8.17, 50.08], [1.22, 9.98, 47.44], [4.21, 8.16, 47.13], [1.92, 10.0, 45.11], [3.52, 8.17, 44.79], [0.16, 10.02, 42.24], [1.75, 8.2, 41.93], [4.05, 10.02, 39.91], [2.46, 8.2, 39.61], [1.22, 9.98, 37.04], [4.21, 8.16, 36.73], [1.92, 10.0, 34.71], [3.52, 8.17, 34.4], [0.18, 9.99, 31.82], [1.77, 8.17, 31.43], [4.06, 10.02, 29.5], [2.52, 8.19, 29.14]], "largest_force_eV_per_A": 0.074}, "run_times": ["structure search with the learned potential PET-MAD and D3 (156 atoms): 396 s on 16 vCPUs (AMD EPYC).", "r²SCAN+rVV10 potentials and edges of a bulk crystal in our DFT code, 2 runs (6 to 8 atoms): 4 to 6 s each on 16 vCPUs (AMD EPYC, Intel Xeon).", "HSE06 band edges of a bulk crystal in our DFT code, 2 runs (6 to 8 atoms): 6 s each on 16 vCPUs (AMD EPYC).", "r²SCAN+rVV10 relaxation of a slab in our DFT code, 3 runs (60 to 156 atoms): 104 to 825 s each on 16 vCPUs (AMD EPYC).", "r²SCAN+rVV10 single point of a slab in our DFT code, 3 runs (60 to 156 atoms): 26 to 176 s each on 16 vCPUs (AMD EPYC)."]}